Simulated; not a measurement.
{"formula": "CsKVS3", "space_group": "C2/m", "property": "Bader charges", "method": {"name": "r²SCAN+rVV10, with Bader's analysis of the density", "program": "our DFT code", "known_error": "In our tests on over 100 crystals, our DFT code's and VASP's mean charges of an element differed by 0.01 e in the median, and by about 0.3 e at most, in perchlorates, where our DFT code's match a calculation with all the electrons."}, "notes": ["A Bader charge is not an oxidation state: in a salt it's usually smaller, and in an alloy it also counts how the atoms share the space.", "Our own script averages the atoms' charges, and gives any maximum of the density on a bond between two like atoms of a non-metal or metalloid to those atoms."], "caution": "The crystal's structure or ground state is in some doubt; see the notes after the results.", "structure": {"cell": {"a": 13.385, "b": 6.971, "c": 9.742, "beta": 128.26}, "sites": [["Cs", "4i", 0.2055, 0, 0.8204], ["K", "4i", 0.4192, 0, 0.6489], ["V", "4i", 0.1124, 0, 0.1723], ["S", "4g", 0, 0.2504, 0], ["S", "4i", 0.1174, 0, 0.3958], ["S", "4i", 0.3012, 0, 0.2472]], "relaxed_in": "r²SCAN+rVV10", "starting_structure": "a guess, made by putting other elements into another crystal's structure, and relaxing or resizing it with learned potentials"}, "values": {"mean_charges_e": {"Cs": 0.81, "K": 0.84, "V": 1.51, "S": -1.05}, "mean_basin_volumes_Å3": {"Cs": 37.6, "K": 22.1, "V": 10.4, "S": 35.9}}, "ground_state": {"method": "r²SCAN+rVV10", "program": "our DFT code", "energy_above_hull_meV_per_atom": 3, "magnetic_order": "none"}, "notes_on_the_results": {"notes": ["The remaining notes are on the crystal's structure and ground state.", "At its size, the gap in r²SCAN+rVV10 is typically 20 to 40% too narrow, by our tests, and can be under half the real one."]}, "run_times": {"this_property": ["Our DFT code, r²SCAN+rVV10 single point with Bader charges (12 atoms, 120 k-points): 12 s on 16 vCPUs (AMD EPYC)."]}}